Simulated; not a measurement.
{"property": "how strain changes a point defect's energies", "host": "germanium", "formula": "Ge", "defect": "P on a site of Ge", "symbol": "P_Ge", "method": "Plane-wave PAW DFT, in a supercell of 256 sites with one k-point away from Γ, Gaussian smearing of 0.01 eV and no symmetry, at 0 K and without vibrations, dispersion or spin–orbit coupling. Each charge starts from its own lowest site, structure and spin, which a search of many sites, rebonded shapes and random moves had found in r²SCAN and HSE06, without strain and with an older build. HSE06 relaxed the atoms to 0.005 eV/Å without strain, and to 0.01 at each strain of the series. DD-r²SCAN and r²SCAN each moved the atoms again, without strain. Each method has its own lattice and elastic constants, and its cutoff's middle is 390 eV in HSE06, 450 eV in DD-r²SCAN and 450 eV in r²SCAN. DD-r²SCAN is a dielectric-dependent global hybrid on r²SCAN, whose 5.8% of exact exchange is the inverse of r²SCAN's optical permittivity. Each relaxed cell was searched for lower electronic states. A strained one starts from the unstrained structure and magnetic order, so another form may come lower under strain. Dipoles come from the stress less the perfect supercell's, averaged over the defect's own symmetry. Charged formation energies have Kumagai and Oba's correction, with r²SCAN's static permittivity and its slope in the strain. Their dipoles take the band edge's own slope, in place of the program's estimated offset.", "known_error": "Against measurements, and as a share of their mean size, HSE06 missed the volumes of 12 dopants in Si, Ge, GaAs and diamond by 20% on average, the pressure shifts of 16 levels in Si, Ge, GaAs and InP by 19%, and the traceless dipoles of 6 defects in Si and diamond by 26%, with every clear sign right. Most of those levels' shifts are largely the band's own. No other host was checked, and so no oxide or nitride.", "definitions": "Strain and stress are positive in tension. The conventional cell's a lies along x and its b in the plane of x and y, and tensors are listed as xx, yy, zz, yz, xz and xy. The elastic dipole is minus the formation energy's slope in the strain, with the atoms' chemical potentials fixed. The relaxation volume is that energy's slope in the pressure, where 1 Å³ is 6.24 meV/GPa. It's the crystal's change of volume at a fixed number of sites. An atom's listed neighbours are only its nearest, and may leave out bonds that are over about a tenth longer. A charged defect's values depend on where its electrons go, and have the Fermi level tied to the valence band's top unless they name the conduction band. Where a strain splits either edge, dipoles and slopes take its mean, while the series takes the highest valence state and the lowest conduction one. Germanium's gap and conduction edge are taken at L, as in the real crystal, though a method can put Γ lower. Under biaxial strain the crystal is a film on the named plane with a free face, and under uniaxial stress a bar along the named direction with free sides, both by linear elasticity.", "notes": ["In this host relaxation volumes, and the slopes that follow from them, depend on the supercell's size. In r²SCAN a larger supercell changed 9 of 13 tested states' relaxation volumes in this host by 12 to 36%."], "host_crystal": {"space_group": "Fd-3m", "a_b_c_Å": {"HSE06": [5.686, 5.686, 5.686], "DD-r²SCAN": [5.667, 5.667, 5.667], "r²SCAN": [5.676, 5.676, 5.676]}, "volume_per_atom_Å3": {"HSE06": 22.98, "DD-r²SCAN": 22.75, "r²SCAN": 22.86}, "bulk_modulus_GPa": {"HSE06": 72, "DD-r²SCAN": 74, "r²SCAN": 72}, "elastic_constants_in_HSE06_GPa": {"C11": 128, "C12": 44, "C44": 68}, "band_gap_eV": {"HSE06": 0.74, "DD-r²SCAN": 0.67, "r²SCAN": 0.43}, "gap_under_pressure_meV_per_GPa": {"HSE06": 50.6, "DD-r²SCAN": 48.3, "r²SCAN": 46.5}, "dipole_to_add_per_unit_charge_for_the_conduction_band_in_HSE06_eV": [3.7, 3.7, 3.7, 0.0, 0.0, 0.0]}, "states": [{"charge": 1, "net_spin_μB": 0, "structure_in_HSE06": {"point_group_within_0.04_Å": "-43m", "in_words": "One P has 4 Ge at 2.43 Å, and lies on a site of Ge, which in the perfect crystal has 4 neighbours at a mean 2.46 Å.", "nearest_atoms_Å": ["P 0.00 0.00 0.00", "Ge 1.40 -1.40 -1.40", "Ge -1.40 1.40 -1.40", "Ge -1.40 -1.40 1.40", "Ge 1.40 1.40 1.40"]}, "Bader_charges_and_volumes_in_HSE06": "P -0.69 e and 25.2 Å³", "elastic_dipole_eV": {"HSE06": [-1.6, -1.6, -1.6, 0.0, 0.0, 0.0], "DD-r²SCAN": [-1.4, -1.4, -1.4, 0.0, 0.0, 0.0], "r²SCAN": [-1.3, -1.3, -1.3, 0.0, 0.0, 0.0]}, "relaxation_volume_Å3": {"HSE06": -3.6, "DD-r²SCAN": -3.1, "r²SCAN": -2.9}, "relaxation_volume_with_the_Fermi_level_at_the_conduction_band_Å3": {"HSE06": 4.5, "DD-r²SCAN": 4.7, "r²SCAN": 4.5}, "slopes_of_the_formation_energy": {"meV_per_%_of_biaxial_strain": {"(0 0 1)": {"HSE06": 21, "DD-r²SCAN": 18, "r²SCAN": 17}}, "meV_per_%_of_strain_under_uniaxial_stress": {"[1 1 0]": {"HSE06": 10, "DD-r²SCAN": 9, "r²SCAN": 8}}}}], "agreement_of_the_methods": "Each of the defect's volumes and slopes has 3 methods. Of the 4 that aren't close to zero, they agree on every sign, and their range is a median 20% of the largest size.", "series_in_HSE06": {"hydrostatic_pressure": {"volume_change_%": [-1.5, 0.0, 1.5], "pressure_GPa": [1.13, 0.0, -1.04], "band_gap_eV": [0.796, 0.74, 0.686], "charge_+1": {"change_in_formation_energy_meV": [-26, 0, 25], "the_same_at_the_conduction_band_meV": [30, 0, -30], "mean_distance_from_P_to_its_4_nearest_Ge_Å": [2.417, 2.429, 2.441]}}, "biaxial_strain_on_(0 0 1)": {"strain_%": [-2.0, -1.0, 0.0, 1.0, 2.0], "stress_GPa": [-3.05, -1.47, 0.0, 1.36, 2.62], "volume_change_per_unit_strain": 1.3, "band_gap_eV": [0.715, 0.735, 0.74, 0.598, 0.45], "rise_of_the_valence_top_beyond_its_mean_slope_meV": [101, 48, 0, 91, 179], "what_spin–orbit_coupling_would_add_to_that_rise_meV": [1, 0, 0, -35, -54], "charge_+1": {"change_in_formation_energy_meV": [52, 25, 0, 111, 217], "the_same_at_the_conduction_band_meV": [27, 20, 0, -31, -74], "mean_distance_from_P_to_its_4_nearest_Ge_Å": [2.407, 2.418, 2.429, 2.441, 2.452]}}, "uniaxial_stress_along_[1 1 0]": {"strain_%": [-1.0, 0.0, 1.0], "stress_GPa": [-1.42, 0.0, 1.35], "volume_change_per_unit_strain": 0.64, "band_gap_eV": [0.639, 0.74, 0.616], "rise_of_the_valence_top_beyond_its_mean_slope_meV": [68, 0, 44], "what_spin–orbit_coupling_would_add_to_that_rise_meV": [-27, 0, -12], "charge_+1": {"change_in_formation_energy_meV": [57, 0, 54], "the_same_at_the_conduction_band_meV": [-45, 0, -71], "mean_distance_from_P_to_its_4_nearest_Ge_Å": [2.424, 2.429, 2.435]}}}, "run_times": ["HSE06 relaxation and search for lower states of the perfect supercell, in the DFT code (256 atoms): 84 s on one H200.", "HSE06 relaxation and search for lower states, in the DFT code (256 atoms): 90 s on one H100.", "HSE06 relaxations and searches for lower states under strain of the perfect supercell, in the DFT code, 3 runs (256 atoms): 146 to 266 s each on one H200.", "HSE06 relaxations and searches for lower states under strain, in the DFT code (256 atoms): 601 s on one H200.", "DD-r²SCAN relaxation and search for lower states of the perfect supercell, in the DFT code (256 atoms): 108 s on one H200.", "DD-r²SCAN relaxation and search for lower states, in the DFT code (256 atoms): 97 s on one H200.", "r²SCAN relaxation and search for lower states of the perfect supercell, in the DFT code (256 atoms): 252 s on 32 vCPUs (AMD EPYC).", "r²SCAN relaxation and search for lower states, in the DFT code (256 atoms): 264 s on 32 vCPUs (AMD EPYC)."]}